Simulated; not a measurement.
{"formula": "La2VN3", "space_group": "C2/c", "property": "plasma frequency and Fermi velocity", "method": {"name": "r²SCAN", "program": "The DFT code and BoltzTraP2 26.3.1", "known_error": "In our tests on 28 metals, its plasma frequencies missed the measured ones by 13% in the median and were mostly too high, most of all in the magnets Fe and FeSn, at 1.7 and 2.6 times the measured."}, "notes": ["BoltzTraP2 interpolated the bands from 475 irreducible k-points. The sums over the Fermi surface are at 300 K, without spin–orbit coupling. The plasma frequency is Drude's, unscreened. All electrons are taken to have one mean free path λ, which isn't calculated. Correlations that make electrons heavier are left out."], "caution": "The crystal's structure or ground state is in some doubt; see the notes after the results.", "structure": {"cell": {"a": 5.434, "b": 11.089, "c": 12.153, "beta": 93.9}, "sites": [["La", "8f", 0.2247, 0.1992, 0.3504], ["La", "8f", 0.2363, 0.1101, 0.9257], ["V", "8f", 0.2116, 0.4997, 0.3266], ["N", "4e", 0, 0.3743, 0.25], ["N", "4e", 0, 0.9979, 0.25], ["N", "8f", 0.1991, 0.3361, 0.8702], ["N", "8f", 0.2422, 0.09, 0.5462]], "relaxed_in": "r²SCAN", "starting_structure": "a guess, made by putting other elements into another crystal's structure, and relaxing or resizing it with learned potentials"}, "values": {"plasma_frequency_eV": 1.55, "rms_fermi_velocity_1e5_m_per_s": 2.24, "resistivity_times_mean_free_path_1e-16_ohm_m2": 49.3, "lowest_plasma_frequency_eV": 0.96, "highest_plasma_frequency_eV": 1.8, "resistivity_times_mean_free_path_along_best_axis_1e-16_ohm_m2": 37.2, "resistivity_times_mean_free_path_along_worst_axis_1e-16_ohm_m2": 111}, "ground_state": {"method": "r²SCAN", "program": "dft", "energy_above_hull_meV_per_atom": 0, "magnetic_order": "none"}, "notes_on_the_results": {"notes": ["The plasma frequency is 1.80 eV along a, 1.74 along b and 0.96 normal to the ab plane, with a root mean square of 1.55. On their own k-mesh, these sums have 0.28 states per eV and atom at the Fermi level.", "The resistivity times λ is 37.2 × 10⁻¹⁶ Ω m² along a, 40.2 along b and 111 normal to the ab plane, with a harmonic mean of 49.3.", "The remaining notes are on the crystal's structure and ground state.", "Learned potentials relaxed some other structures of this formula and put them higher, and DFT didn't calculate them, so one may still be lower."]}, "run_times": {"this_property": ["r²SCAN single point with band energies, 5 runs (24 atoms, 147 k-points): from 37 s (bands at 72 k-points) to 80 s (bands at 320 k-points) on 16 vCPUs (AMD EPYC), summing to 5.2 min.", "BoltzTraP2, band interpolation and Boltzmann transport, 3 runs (24 atoms): from 2 s (7 bands, 72 irreducible k-points) to 4 s (8 bands, 475 irreducible k-points) on 4 vCPUs (AMD EPYC), summing to 8 s.", "Together these used 83 vCPU-minutes."]}}